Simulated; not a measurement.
{"formula": "Sc10Ga3Ge3", "space_group": "P-62m", "property": "Bader charges", "method": {"name": "r²SCAN, with Bader's analysis of the density", "program": "our DFT code", "known_error": "In our tests on over 100 crystals, our DFT code's and VASP's mean charges of an element differed by 0.01 e in the median, and by about 0.3 e at most, in perchlorates, where our DFT code's match a calculation with all the electrons."}, "notes": ["Sites are numbered by element in the order of the structure's list, and are given only where an element's atoms differ by 0.05 e or more.", "A Bader charge is not an oxidation state: in a salt it's usually smaller, and in an alloy it also counts how the atoms share the space.", "Our own script averages the atoms' charges, and gives any maximum of the density on a bond between two like atoms of a non-metal or metalloid to those atoms.", "Electrons between the atoms, as in an electride, count as an atom's unless the density has a maximum there."], "caution": "The crystal's structure or ground state is in some doubt; see the notes after the results.", "structure": {"cell": {"a": 7.966, "c": 5.992}, "sites": [["Sc", "3f", 0.2419, 0, 0], ["Sc", "3g", 0.7582, 0, 0.5], ["Sc", "4h", "1/3", "2/3", 0.2465], ["Ga", "3f", 0.6034, 0, 0], ["Ge", "3g", 0.3956, 0, 0.5]], "relaxed_in": "r²SCAN", "starting_structure": "a guess, made by putting other elements into another crystal's structure, and relaxing or resizing it with learned potentials"}, "values": {"mean_charges_e": {"Sc": 1.35, "Ga": -2.26, "Ge": -2.22}, "charges_of_unlike_sites_e": {"Sc1": 1.3, "Sc2": 1.29, "Sc3": 1.44}, "mean_basin_volumes_Å3": {"Sc": 13.7, "Ga": 31.6, "Ge": 32.0}, "electrons_outside_the_atoms_per_formula_unit": 0.11}, "ground_state": {"method": "r²SCAN", "program": "our DFT code", "energy_above_hull_meV_per_atom": 0, "magnetic_order": "ferromagnetic", "kind_of_order_is_decided_in_this_method": false}, "notes_on_the_results": {"notes": ["The density has maxima away from the nuclei, whose 0.11 electrons per formula unit belong to no atom.", "The remaining notes are on the crystal's structure and ground state.", "The magnetic order is undecided, since the lowest states are too close to rank with confidence. DFT often gives a metal weak moments that the real one lacks, so this one's may not be real."]}, "run_times": {"this_property": ["Our DFT code, r²SCAN single point with Bader charges (16 atoms, 441 k-points, spin-polarised): 82 s on 16 vCPUs (AMD EPYC)."]}}